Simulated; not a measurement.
{"formula": "FrAcO2", "space_group": "P6_3/mmc", "property": "band gap", "method": {"name": "HSE06, without phonons or spin–orbit coupling, but for the values that name the coupling", "program": "dft", "known_error": "In our tests on 150 semiconductors to which it gave 1 to 4 eV, HSE06 missed the measured gap by 0.3 eV on average, and was up to about 1 eV too narrow in ionic ones."}, "notes": ["The change that spin–orbit coupling makes to the gap is from HSE06 made self-consistent with it.", "In our tests on 16 gaps under 4 eV, HSE06 with the coupling was 0.2 eV narrower than measured on average, and it can be 1 eV narrower in an ionic crystal.", "The remaining notes are on the crystal's structure and ground state.", "Nearly all the compounds of Fr from which the hull is built are copies of like elements' compounds, so a missing competing phase is likelier than usual."], "values": {"band_gap_eV": 3.7, "gap_type": "indirect", "valence_top_at": "M", "conduction_bottom_at": "Γ", "least_direct_gap_eV": 4.06, "least_direct_gap_at": "Γ", "band_gap_with_spin_orbit_eV": 3.43, "least_direct_gap_with_spin_orbit_eV": 3.83}, "structure": {"cell": {"a": 3.924, "c": 14.115}, "sites": [["Fr", "2c", "1/3", "2/3", 0.25], ["Ac", "2a", 0, 0, 0], ["O", "4f", "1/3", "2/3", 0.5854]], "relaxed_in": "r²SCAN", "starting_structure": "a guess, made by putting other elements into another crystal's structure, with its cell estimated from like compounds, by learned potentials and a fit to DFT's volumes"}, "ground_state": {"method": "r²SCAN", "program": "dft", "energy_above_hull_meV_per_atom": 0, "band_gap_eV": 3.01, "band_gap_with_spin_orbit_eV": 2.79, "magnetic_order": "none"}, "run_times": {"this_property": ["HSE06 single point with band energies, 2 runs (8 atoms, 50 k-points): 11 s (bands at 5 k-points) and 17 s (bands at 1 k-point) on 16 vCPUs.", "HSE06+SOC single point with band energies (8 atoms, 50 k-points, bands at 1 k-point): 25 min on 32 vCPUs (Intel Xeon).", "Together these used 14 vCPU-hours."]}}